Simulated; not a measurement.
{"series": "Ordered monolayers: R–PO(OH)₂ → RPO₃H* + ½ H₂; bare Ta(110); 2.61 molecules per nm²", "what_changes": "the tail", "about": "These values are gathered from the members' own records, and the series may have further members that aren't given here. A pair of members is compared in the methods that have both. The methods disagree on it if two put it in opposite orders, each by more than any stated margin, and it's otherwise too close to tell if one is within that margin. Signs are counted likewise. A percentage is null where the mean size is within the margin. Agreement between methods doesn't show that they're right.", "quantities": [{"quantity": "the energy of the equation, per molecule, in eV", "methods_and_checks": ["Plane-wave PAW DFT in VASP 6.6.1, at 0 K with no vibrations. rev-vdW-DF2 relaxed the structures, and r²SCAN+rVV10, optB88-vdW and BEEF-vdW are single points on those. These calculations missed our marks against measured monolayers, as their changes of work function are off by 69 to 87%, mostly too negative, and their energies are unchecked. A second, harder search of 55 random layers found a packing over 0.1 eV lower for 3 of them, by up to 0.3 eV (16%). It moved their changes of work function, which depend strongly on the packing, by about 0.14 eV (12%) on average, and by up to 1.6 eV."], "members": [{"member": "R = 1H,1H,2H,2H-perfluorohexyl", "rev-vdW-DF2": -3.45, "r²SCAN+rVV10": -3.84, "optB88-vdW": -3.78, "BEEF-vdW": -3.12}, {"member": "R = 1H,1H,2H,2H-perfluorodecyl", "rev-vdW-DF2": -3.64, "r²SCAN+rVV10": -4.07, "optB88-vdW": -4.18, "BEEF-vdW": -3.4}], "agreement": {"margin": 0.1, "all methods": {"on_each_member's_sign": {"agree": 2, "disagree": 0}, "on_each_pair's_order": {"agree": 1, "disagree": 0}}, "r²SCAN+rVV10 against rev-vdW-DF2": {"on_each_member's_sign": {"agree": 2, "disagree": 0}, "on_each_pair's_order": {"agree": 1, "disagree": 0}, "mean_difference": -0.41, "mean_absolute_difference_as_percent_of_the_mean_size": 11.6, "mean_absolute_difference_in_changes_between_members_as_percent_of_their_mean_size": 21.1}, "optB88-vdW against rev-vdW-DF2": {"on_each_member's_sign": {"agree": 2, "disagree": 0}, "on_each_pair's_order": {"agree": 1, "disagree": 0}, "mean_difference": -0.435, "mean_absolute_difference_as_percent_of_the_mean_size": 12.3, "mean_absolute_difference_in_changes_between_members_as_percent_of_their_mean_size": 110.5}, "BEEF-vdW against rev-vdW-DF2": {"on_each_member's_sign": {"agree": 2, "disagree": 0}, "on_each_pair's_order": {"agree": 1, "disagree": 0}, "mean_difference": 0.285, "mean_absolute_difference_as_percent_of_the_mean_size": 8.0, "mean_absolute_difference_in_changes_between_members_as_percent_of_their_mean_size": 47.4}}}, {"quantity": "the change of work function, in eV", "methods_and_checks": ["Plane-wave PAW DFT in VASP 6.6.1, at 0 K with no vibrations. rev-vdW-DF2 relaxed the structures, and r²SCAN+rVV10, optB88-vdW and BEEF-vdW are single points on those. These calculations missed our marks against measured monolayers, as their changes of work function are off by 69 to 87%, mostly too negative, and their energies are unchecked. A second, harder search of 55 random layers found a packing over 0.1 eV lower for 3 of them, by up to 0.3 eV (16%). It moved their changes of work function, which depend strongly on the packing, by about 0.14 eV (12%) on average, and by up to 1.6 eV."], "members": [{"member": "R = 1H,1H,2H,2H-perfluorohexyl", "rev-vdW-DF2": -0.92, "r²SCAN+rVV10": -1.06, "optB88-vdW": -0.9, "BEEF-vdW": -0.86}, {"member": "R = 1H,1H,2H,2H-perfluorodecyl", "rev-vdW-DF2": -0.98, "r²SCAN+rVV10": -1.14, "optB88-vdW": -0.96, "BEEF-vdW": -0.93}], "agreement": {"margin": 0.3, "all methods": {"on_each_member's_sign": {"agree": 2, "disagree": 0}, "on_each_pair's_order": {"agree": 0, "disagree": 0, "too_close_to_tell": 1}}, "r²SCAN+rVV10 against rev-vdW-DF2": {"on_each_member's_sign": {"agree": 2, "disagree": 0}, "on_each_pair's_order": {"agree": 0, "disagree": 0, "too_close_to_tell": 1}, "mean_difference": -0.15, "mean_absolute_difference_as_percent_of_the_mean_size": 15.8, "mean_absolute_difference_in_changes_between_members_as_percent_of_their_mean_size": null}, "optB88-vdW against rev-vdW-DF2": {"on_each_member's_sign": {"agree": 2, "disagree": 0}, "on_each_pair's_order": {"agree": 0, "disagree": 0, "too_close_to_tell": 1}, "mean_difference": 0.02, "mean_absolute_difference_as_percent_of_the_mean_size": 2.1, "mean_absolute_difference_in_changes_between_members_as_percent_of_their_mean_size": null}, "BEEF-vdW against rev-vdW-DF2": {"on_each_member's_sign": {"agree": 2, "disagree": 0}, "on_each_pair's_order": {"agree": 0, "disagree": 0, "too_close_to_tell": 1}, "mean_difference": 0.055, "mean_absolute_difference_as_percent_of_the_mean_size": 5.8, "mean_absolute_difference_in_changes_between_members_as_percent_of_their_mean_size": null}}}]}